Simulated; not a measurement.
{"series": "Ordered monolayers: R–PO(OH)₂ → RPO₃* + H₂; bare RuAl(110); 3.99 molecules per nm²", "what_changes": "the tail", "about": "These values are gathered from the members' own records, and the series may have further members that aren't given here. A pair of members is compared in the methods that have both. The methods disagree on it if two put it in opposite orders, each by more than any stated margin, and it's otherwise too close to tell if one is within that margin. Signs are counted likewise. A percentage is null where the mean size is within the margin. Agreement between methods doesn't show that they're right.", "quantities": [{"quantity": "the energy of the equation, per molecule, in eV"}, {"quantity": "the change of work function, in eV", "members": [{"member": "R = butyl", "note": "This layer is overcrowded: in rev-vdW-DF2 that of 3.19 per nm², at -2.81 eV a molecule, is lower even per area.", "rev-vdW-DF2": -1.35, "r²SCAN+rVV10": -1.33, "optB88-vdW": -1.31, "BEEF-vdW": -1.18}, {"member": "R = phenyl", "note": "This layer is overcrowded: in rev-vdW-DF2 that of 3.19 per nm², at -2.83 eV a molecule, is lower even per area."}, {"member": "R = octyl", "note": "This layer is overcrowded: in rev-vdW-DF2 that of 3.19 per nm², at -3.15 eV a molecule, is lower even per area.", "rev-vdW-DF2": -1.34, "r²SCAN+rVV10": -1.32, "optB88-vdW": -1.28, "BEEF-vdW": -1.17}, {"member": "R = dodecyl", "note": "This layer is overcrowded: in rev-vdW-DF2 that of 3.19 per nm², at -3.50 eV a molecule, is lower even per area.", "rev-vdW-DF2": -1.34, "r²SCAN+rVV10": -1.33, "optB88-vdW": -1.29, "BEEF-vdW": -1.19}, {"member": "R = octadecyl", "rev-vdW-DF2": -1.33, "r²SCAN+rVV10": -1.31, "optB88-vdW": -1.28, "BEEF-vdW": -1.17}]}]}